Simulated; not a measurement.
{"material": "4H SiC(10-10) on Ibam SiSe₂(100)", "family": "junctions of semiconductors and insulators", "design": {"substrate": "SiSe2", "film": "SiC 4H", "fit": 1}, "method": "One abrupt interface between two stoichiometric slabs in vacuum, at 0 K, with the film strained to the substrate. Indices are on the axes of each space group's standard setting. Each crystal was relaxed beforehand in r²SCAN+rVV10 in VASP. The learned potential PET-MAD ranked its faces and endings, and with D3 chose the arrangement, and but for magnetic metals and some other magnets set the film's thinning and inner displacements and each slab's far face, which DFT holds as they are. r²SCAN+rVV10 in our DFT code (PAW, 480 eV, dipole correction) relaxed up to 6 Å on each side of the interface, and the same atoms of each slab alone, for up to three pairs of endings. The values are those of the pair with the highest work of separation less the cost of its two cuts, which is the potential's less what the bare slabs gain in DFT. Band edges are those of the unstrained bulk crystals in HSE06, plus any spin–orbit shift from r²SCAN in VASP, lined up by the atoms' potentials in each slab's middle, and followed to the interface along any field there.", "check_against_measurements": {"summary": "The valence offsets were compared with published measurements on 103 pairs, whatever face was measured, and the conduction offsets on 40, many of them derived from measured gaps. They were 0.91 and 0.93 eV off (root mean square). Half of the valence offsets were within 0.38 eV, but 19 missed by over 1 eV, and the worst by 3.9 eV. Sorted afterwards, those with a face that is said to be made neutral by a partly filled plane, or with a warning of a field, did no better than predicting no change, and those with a gap of over 6 eV were about 1.2 eV off. The work and the dipole are unchecked. About a fifth of the library was added after this comparison: most of its magnets, ordered alloys and semimetals, every crystal of over 24 atoms, and those with Pr, Nd or a noble gas.", "properties": {"valence offset": {"bar": "missed, with a mean error in a change of 0.92 eV, against a bar of 0.35 and 1.76 for predicting no change", "least_change_taken_as_resolved": "0.95 eV"}, "conduction offset": {"bar": "missed, with a mean error in a change of 0.70 eV, against a bar of 0.35 and 1.42 for predicting no change", "least_change_taken_as_resolved": "0.95 eV"}}}, "known_limit": "Our DFT code often warns that a k-mesh, which is shifted off Γ, lacks the crystal's symmetry. For 107 bulk crystals with that warning, the HSE06 gaps were within 0.1 eV of VASP's. Its effect on the slabs is untested.", "warnings": ["Nothing tests how far the two crystals would react in time, or whether this interface could be grown. Other faces, endings or oxygen contents can give very different values."], "caution": "Some of these results are doubtful; see the notes after them.", "substrate": {"formula": "SiSe2", "space_group": "Ibam", "lattice_lengths_A": [6.008, 9.642, 5.851], "face": "(100)", "cells_in_the_ending": 1, "outer_planes_before_relaxing": "Se₂, Si₂ at 1.3 Å, Se₂ at 2.6 Å", "on_the_relaxed_bare_face": "each element's outermost atom lies at a depth of 0.0 Å for Se and 1.3 Å for Si", "hse06_gap_eV": 2.66, "r2scan_rvv10_gap_without_spin_orbit_coupling_eV": 2.04, "spin_orbit_coupling_included": true, "bare_ionisation_energy_eV": 6.21, "bare_electron_affinity_eV": 3.56}, "film": {"formula": "SiC", "space_group": "P6_3mc (4H)", "lattice_lengths_A": [3.074, 3.074, 10.063], "face": "(10-10)", "cells_in_the_ending": 1, "outer_planes_before_relaxing": "SiC, Si₂C₂ at 0.9 Å, SiC at 1.8 Å, SiC at 2.7 Å", "on_the_relaxed_bare_face": "each element's outermost atom lies at a depth of 0.0 Å for C and 0.1 Å for Si", "note": "The lattice lengths are the unstrained crystal's, and the bare levels the strained film's.", "hse06_gap_eV": 3.14, "r2scan_rvv10_gap_without_spin_orbit_coupling_eV": 2.57, "spin_orbit_coupling_included": false, "bare_ionisation_energy_eV": 5.97, "bare_electron_affinity_eV": 2.83}, "fit": "2 cells of SiC(10-10) on 1 of SiSe₂(100), with [1-210] along [001], in 56.4 Å² and 148 atoms; the film is strained by −4.2% and −4.8% in the plane and +1.8% along its normal", "values": {"valence_offset_eV": -0.06, "conduction_offset_eV": 0.43, "work_of_separation_J_per_m2": 0.58, "shortest_distance_across_A": 1.98, "interface_dipole_eV": -0.3, "alignment": "between types I and II, as the two valence edges are nearly level"}, "standard_errors": {}, "definitions": {"valence_offset_eV": "The film's valence edge less the substrate's.", "conduction_offset_eV": "The film's conduction edge less the substrate's.", "work_of_separation_J_per_m2": "The energy to part the interface into two relaxed slabs, with the film still strained.", "shortest_distance_across_A": "The shortest distance between an atom of the substrate and one of the film.", "interface_dipole_eV": "How far joining raises the film's levels against the substrate's, from where a common vacuum level puts them."}, "search": ["the learned potential PET-MAD, with D3's dispersion, relaxed 32 placings, and has a work of separation of 0.46 J/m² for this one", "SiSe₂ ends, before relaxing and in one cell of its face, in Se₂, Si₂ at 1.3 Å, Se₂ at 2.6 Å", "SiC ends, before relaxing and in one cell of its face, in SiC, Si₂C₂ at 0.9 Å, SiC at 1.8 Å, SiC at 2.7 Å"], "other_endings": [], "bonding": "shortest distance across 1.98 Å (C–Se, the film's atom first); contacts within 1.17 times their covalent radii and 0.7 Å of both atoms' shortest: C–Se 1.8 per nm² at 1.98 Å, Si–Se 1.8 per nm² at 2.37 Å, Si–Si 1.8 per nm² at 2.38 Å", "structure": {"cell_A": [[5.851, 0.0, 0.0], [0.0, 9.642, 0.0], [0.0, 0.0, 50.4]], "symbols": "Se Se Si Si Se Se Se Se Si Si Se Se Se Se Si Si Se Se Se Se Si Si Se Se Se Se Si Si Se Se Se Se Si Si Se Se Si C Si Si C C Si C Si C Si Si C C Si C Si C Si Si C C Si C Si C Si Si C C Si C Si C Si Si C C Si C Si C Si Si C C Si C Si C Si Si C C Si C Si C Si Si C C Si C Si C Si Si C C Si C Si C Si Si C C Si C Si C Si Si C C Si C Si C Si Si C C Si C Si C Si Si C C Si C Si C Si Si C C Si C", "substrate_atoms": 36, "positions_from_the_learned_potential_A": [[0.01, 3.61, 6.87], [2.93, 6.03, 6.89], [4.4, 4.81, 8.14], [1.47, 4.81, 8.15], [0.01, 6.03, 9.4], [2.94, 3.58, 9.39], [2.92, 8.45, 9.94], [5.85, 1.19, 9.94], [1.46, 0.0, 11.22], [4.39, 9.64, 11.23], [2.93, 1.2, 12.5], [0.0, 8.45, 12.5], [0.0, 3.62, 12.94], [2.93, 6.02, 12.94], [4.39, 4.82, 14.22], [1.46, 4.82, 14.22], [0.0, 6.02, 15.51], [2.93, 3.62, 15.51], [2.93, 8.45, 15.94], [0.0, 1.2, 15.94], [1.46, 0.0, 17.23], [4.39, 0.0, 17.23], [2.93, 1.2, 18.51], [0.0, 8.45, 18.51], [0.0, 3.62, 18.95], [2.93, 6.02, 18.95], [4.39, 4.82, 20.22], [1.46, 4.82, 20.22], [5.85, 5.98, 21.51], [2.93, 3.62, 21.49], [2.78, 8.36, 22.34], [5.36, 0.93, 22.02], [1.05, 9.37, 23.17], [4.17, 0.22, 23.9], [2.04, 1.54, 24.16], [5.42, 7.94, 24.36], [0.83, 8.69, 43.35], [0.84, 0.75, 43.53], [2.3, 1.54, 42.87], [2.3, 5.95, 42.47], [2.3, 3.32, 42.55], [2.3, 7.81, 42.77], [0.84, 3.73, 41.62], [0.83, 5.58, 41.5], [5.22, 8.63, 40.84], [5.22, 0.81, 40.9], [0.84, 1.35, 39.93], [0.83, 6.19, 39.79], [0.84, 3.18, 39.82], [0.84, 8.01, 39.9], [2.3, 3.76, 38.92], [2.3, 5.6, 38.88], [0.84, 8.6, 38.09], [0.84, 0.79, 38.11], [2.3, 1.37, 37.17], [2.3, 6.19, 37.13], [2.3, 3.19, 37.15], [2.3, 8.01, 37.15], [0.84, 3.78, 36.21], [0.83, 5.61, 36.19], [5.22, 8.6, 35.38], [5.22, 0.79, 35.4], [0.84, 1.37, 34.46], [0.83, 6.19, 34.42], [0.84, 3.19, 34.44], [0.84, 8.01, 34.44], [2.3, 3.78, 33.5], [2.3, 5.61, 33.48], [0.84, 8.6, 32.67], [0.84, 0.79, 32.69], [2.3, 1.37, 31.75], [2.3, 6.19, 31.71], [2.3, 3.19, 31.73], [2.3, 8.01, 31.73], [0.84, 3.78, 30.79], [0.83, 5.61, 30.77], [5.23, 8.59, 29.96], [5.21, 0.79, 29.99], [0.81, 1.35, 29.04], [0.85, 6.19, 28.99], [0.84, 3.18, 29.02], [0.84, 8.02, 29.02], [2.3, 3.85, 28.15], [2.3, 5.65, 28.05], [0.91, 8.57, 27.21], [0.75, 0.77, 27.25], [5.13, 1.25, 26.23], [5.24, 6.1, 26.3], [5.22, 3.1, 26.24], [5.28, 7.95, 26.34], [0.86, 3.86, 25.54], [0.85, 5.56, 25.44], [3.76, 8.69, 43.35], [3.76, 0.75, 43.53], [5.22, 1.54, 42.87], [5.22, 5.95, 42.47], [5.22, 3.32, 42.55], [5.22, 7.81, 42.77], [3.76, 3.73, 41.62], [3.76, 5.58, 41.5], [2.3, 8.63, 40.84], [2.3, 0.81, 40.9], [3.76, 1.35, 39.93], [3.76, 6.19, 39.79], [3.76, 3.18, 39.82], [3.76, 8.01, 39.9], [5.22, 3.76, 38.92], [5.22, 5.6, 38.88], [3.76, 8.6, 38.09], [3.76, 0.79, 38.11], [5.22, 1.37, 37.17], [5.22, 6.19, 37.13], [5.22, 3.19, 37.15], [5.22, 8.01, 37.15], [3.76, 3.78, 36.21], [3.76, 5.61, 36.19], [2.3, 8.6, 35.38], [2.3, 0.79, 35.4], [3.76, 1.37, 34.46], [3.76, 6.19, 34.42], [3.76, 3.19, 34.44], [3.76, 8.01, 34.44], [5.22, 3.78, 33.5], [5.22, 5.61, 33.48], [3.76, 8.6, 32.67], [3.76, 0.79, 32.69], [5.22, 1.37, 31.75], [5.22, 6.19, 31.71], [5.22, 3.19, 31.73], [5.22, 8.01, 31.73], [3.76, 3.78, 30.79], [3.76, 5.61, 30.77], [2.31, 8.59, 29.95], [2.28, 0.78, 29.98], [3.75, 1.35, 29.06], [3.75, 6.19, 28.99], [3.76, 3.18, 29.03], [3.78, 8.02, 29.01], [5.23, 3.76, 28.1], [5.23, 5.58, 28.09], [3.73, 8.57, 27.19], [3.73, 0.77, 27.29], [2.24, 1.36, 26.47], [2.32, 6.33, 26.12], [2.3, 3.18, 26.41], [2.32, 8.11, 26.25], [3.74, 3.93, 25.64], [3.78, 5.61, 25.39]], "relaxed_positions_A": [[0.01, 3.61, 6.87], [2.93, 6.03, 6.89], [4.4, 4.81, 8.14], [1.47, 4.81, 8.15], [0.01, 6.03, 9.4], [2.94, 3.58, 9.39], [2.92, 8.45, 9.94], [5.85, 1.19, 9.94], [1.46, 0.0, 11.22], [4.39, 9.64, 11.23], [2.93, 1.2, 12.5], [0.0, 8.45, 12.5], [0.0, 3.62, 12.94], [2.93, 6.02, 12.94], [4.39, 4.82, 14.22], [1.46, 4.82, 14.22], [0.0, 6.02, 15.51], [2.93, 3.62, 15.51], [2.93, 8.45, 15.94], [0.0, 1.2, 15.94], [1.46, 0.0, 17.23], [4.39, 0.0, 17.23], [2.93, 1.2, 18.51], [0.0, 8.45, 18.51], [0.0, 3.62, 18.95], [2.93, 6.02, 18.95], [4.35, 4.77, 20.22], [1.43, 4.85, 20.23], [5.77, 5.95, 21.54], [2.86, 3.58, 21.47], [2.63, 7.92, 21.95], [5.61, 0.97, 22.09], [1.29, 9.09, 23.07], [4.74, 0.73, 24.16], [2.46, 1.26, 24.08], [5.21, 8.17, 24.39], [0.86, 8.78, 43.38], [0.87, 0.83, 43.56], [2.33, 1.62, 42.9], [2.33, 6.04, 42.5], [2.33, 3.41, 42.58], [2.33, 7.89, 42.8], [0.86, 3.82, 41.65], [0.86, 5.66, 41.53], [5.25, 8.72, 40.87], [5.25, 0.89, 40.93], [0.87, 1.44, 39.96], [0.86, 6.28, 39.82], [0.86, 3.26, 39.85], [0.87, 8.1, 39.93], [2.33, 3.84, 38.95], [2.33, 5.69, 38.91], [0.87, 8.69, 38.12], [0.87, 0.88, 38.14], [2.33, 1.45, 37.2], [2.33, 6.27, 37.16], [2.33, 3.28, 37.18], [2.33, 8.1, 37.18], [0.86, 3.87, 36.24], [0.86, 5.7, 36.22], [5.25, 8.69, 35.41], [5.25, 0.88, 35.43], [0.86, 1.45, 34.49], [0.86, 6.27, 34.45], [0.87, 3.28, 34.47], [0.87, 8.1, 34.47], [2.33, 3.87, 33.53], [2.33, 5.7, 33.51], [0.87, 8.69, 32.7], [0.87, 0.88, 32.72], [2.33, 1.45, 31.78], [2.33, 6.27, 31.74], [2.33, 3.28, 31.76], [2.33, 8.1, 31.76], [0.86, 3.87, 30.82], [0.86, 5.7, 30.8], [5.26, 8.68, 29.99], [5.25, 0.87, 30.01], [0.86, 1.44, 29.08], [0.88, 6.28, 29.02], [0.87, 3.27, 29.05], [0.86, 8.11, 29.04], [2.33, 3.92, 28.15], [2.33, 5.72, 28.06], [0.92, 8.65, 27.24], [0.84, 0.85, 27.29], [5.24, 1.43, 26.38], [5.26, 6.21, 26.31], [5.25, 3.24, 26.32], [5.27, 8.05, 26.36], [0.88, 4.0, 25.64], [0.86, 5.69, 25.41], [3.79, 8.78, 43.38], [3.79, 0.83, 43.56], [5.25, 1.62, 42.9], [5.25, 6.04, 42.5], [5.25, 3.41, 42.58], [5.25, 7.89, 42.8], [3.79, 3.82, 41.65], [3.79, 5.66, 41.53], [2.33, 8.72, 40.87], [2.33, 0.89, 40.93], [3.79, 1.44, 39.96], [3.79, 6.28, 39.82], [3.79, 3.26, 39.85], [3.79, 8.1, 39.93], [5.25, 3.84, 38.95], [5.25, 5.69, 38.91], [3.79, 8.69, 38.12], [3.79, 0.88, 38.14], [5.25, 1.45, 37.2], [5.25, 6.27, 37.16], [5.25, 3.28, 37.18], [5.25, 8.1, 37.18], [3.79, 3.87, 36.24], [3.79, 5.7, 36.22], [2.33, 8.69, 35.41], [2.33, 0.88, 35.43], [3.79, 1.45, 34.49], [3.79, 6.27, 34.45], [3.79, 3.28, 34.47], [3.79, 8.1, 34.47], [5.25, 3.87, 33.53], [5.25, 5.7, 33.51], [3.79, 8.69, 32.7], [3.79, 0.88, 32.72], [5.25, 1.45, 31.78], [5.25, 6.27, 31.74], [5.25, 3.28, 31.76], [5.25, 8.1, 31.76], [3.79, 3.87, 30.82], [3.79, 5.7, 30.8], [2.33, 8.67, 29.98], [2.32, 0.87, 30.01], [3.79, 1.44, 29.09], [3.78, 6.28, 29.02], [3.78, 3.27, 29.05], [3.8, 8.1, 29.05], [5.25, 3.88, 28.16], [5.25, 5.69, 28.12], [3.75, 8.65, 27.24], [3.8, 0.85, 27.32], [2.33, 1.39, 26.44], [2.33, 6.4, 26.17], [2.32, 3.21, 26.36], [2.34, 8.18, 26.29], [3.77, 3.99, 25.63], [3.79, 5.68, 25.44]], "largest_force_eV_per_A": 0.018}, "notes_on_the_results": {"warnings": ["Alone, the slab of SiC has states deep in its gap, as a face that isn't fully reconstructed does. Its bare levels, the dipole and the work may therefore be far from a real surface's, and so may the line-up where the crystals hardly bond.", "The joined cell has rearranged, moving an atom of Si in SiSe₂ by 1.2 Å, and another search could end elsewhere."]}, "run_times": ["structure search with the learned potential PET-MAD and D3 (148 atoms): 325 s on 16 vCPUs (Intel Xeon).", "r²SCAN+rVV10 potentials and edges of a bulk crystal in our DFT code, 2 runs (6 to 8 atoms): 6 to 9 s each on 16 vCPUs (AMD EPYC).", "HSE06 band edges of a bulk crystal in our DFT code, 2 runs (6 to 8 atoms): 6 to 11 s each on 16 vCPUs (AMD EPYC).", "r²SCAN+rVV10 relaxation of a slab in our DFT code, 3 runs (36 to 148 atoms): 44 to 653 s each on 16 vCPUs (Intel Xeon).", "r²SCAN+rVV10 single point of a slab in our DFT code, 3 runs (36 to 148 atoms): 30 to 176 s each on 16 vCPUs (Intel Xeon)."]}